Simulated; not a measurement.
{"series": "Wet etching by F⁻, with 3 further water molecules: M(OH)–H with two M′H₃ groups", "what_changes": "the elements M and M′", "about": "These values are gathered from the members' own records, and the series may have further members that aren't given here. A pair of members is compared in the methods that have both. The methods disagree on it if two put it in opposite orders, each by more than any stated margin, and it's otherwise too close to tell if one is within that margin. Signs are counted likewise. A percentage is null where the mean size is within the margin. Agreement between methods doesn't show that they're right.", "quantities": [{"quantity": "the free-energy barrier at 25 °C, in kJ/mol, as the largest rise from the separate reactants, their complex or an intermediate", "methods_and_checks": ["Each cluster is a free molecule, whose name gives the bond that breaks after a dash, or as atoms 1 and 2 of its SMILES, and one step's rate isn't a film's etch rate. The functionals' values are def2-TZVPD single points by PySCF 2.15.1, in SMD water unless another continuum is named, on B3LYP-D4's structures, which a learned potential proposed, and with B3LYP-D4's vibrations. Any CCSD(T) is Psi4 1.11's DLPNO, with MP2's correction to the basis limit and ωB97M-V's solvation. The separate reactants are the cluster alone, and the etchant with its waters, each at 1 mol/L but for water, which is pure. Every method's barrier is along the path whose top is the lowest found by ωB97M-V, though it may start from a minimum beside that path, and every method's highest free energy is on that same path, which needn't be the lowest by the other methods. These calculations missed their check against measurements. ωB97M-V's barriers are 13 kJ/mol (17%) off on average for molecules in water, and order 49 of 53 clearly different pairs rightly, but its differences are about as far off as the measured ones are large. Against films' etch rates it's 27 kJ/mol (30%) off for Si, Ge and their compounds, and 44 (54%) too low for metals' oxides. It orders only 24 of 35 clear pairs of films rightly, and wrongly makes nitride faster than silica in dilute HF, and Ge slower than Si in H₂O₂."], "members": [{"member": "Si(SiH₃)₂(OH)–H", "note": "Associative.", "ωB97M-V": 83.9, "PBE0-D3(BJ)": 77.3, "r²SCAN-D4": 63.1, "LC-ωPBE-D3(BJ)": 91.6, "CCSD(T)": 94.1, "ωB97M-V in C-PCM": 74.8}, {"member": "Si(GeH₃)₂(OH)–H", "note": "Associative. Its record lists a doubt.", "ωB97M-V": 88.0, "PBE0-D3(BJ)": 89.3, "LC-ωPBE-D3(BJ)": 99.2, "ωB97M-V in C-PCM": 82.3}, {"member": "Ge(SiH₃)₂(OH)–H", "note": "Associative.", "ωB97M-V": 145.1, "PBE0-D3(BJ)": 137.5, "r²SCAN-D4": 121.8, "LC-ωPBE-D3(BJ)": 153.4, "ωB97M-V in C-PCM": 134.5}, {"member": "Ge(GeH₃)₂(OH)–H", "note": "Direct. Its record lists a doubt.", "ωB97M-V": 145.5, "PBE0-D3(BJ)": 145.3, "r²SCAN-D4": 135.5, "LC-ωPBE-D3(BJ)": 156.8, "ωB97M-V in C-PCM": 142.4}]}, {"quantity": "the path's highest free energy above the separate reactants at 25 °C, in kJ/mol", "methods_and_checks": ["Each cluster is a free molecule, whose name gives the bond that breaks after a dash, or as atoms 1 and 2 of its SMILES, and one step's rate isn't a film's etch rate. The functionals' values are def2-TZVPD single points by PySCF 2.15.1, in SMD water unless another continuum is named, on B3LYP-D4's structures, which a learned potential proposed, and with B3LYP-D4's vibrations. Any CCSD(T) is Psi4 1.11's DLPNO, with MP2's correction to the basis limit and ωB97M-V's solvation. The separate reactants are the cluster alone, and the etchant with its waters, each at 1 mol/L but for water, which is pure. Every method's barrier is along the path whose top is the lowest found by ωB97M-V, though it may start from a minimum beside that path, and every method's highest free energy is on that same path, which needn't be the lowest by the other methods. These calculations missed their check against measurements. ωB97M-V's barriers are 13 kJ/mol (17%) off on average for molecules in water, and order 49 of 53 clearly different pairs rightly, but its differences are about as far off as the measured ones are large. Against films' etch rates it's 27 kJ/mol (30%) off for Si, Ge and their compounds, and 44 (54%) too low for metals' oxides. It orders only 24 of 35 clear pairs of films rightly, and wrongly makes nitride faster than silica in dilute HF, and Ge slower than Si in H₂O₂."], "members": [{"member": "Si(SiH₃)₂(OH)–H", "ωB97M-V": 83.9, "PBE0-D3(BJ)": 77.3, "r²SCAN-D4": 63.1, "LC-ωPBE-D3(BJ)": 91.6, "CCSD(T)": 94.1, "ωB97M-V in C-PCM": 74.8}, {"member": "Si(GeH₃)₂(OH)–H", "ωB97M-V": 88.0, "PBE0-D3(BJ)": 89.3, "LC-ωPBE-D3(BJ)": 99.2, "ωB97M-V in C-PCM": 82.3}, {"member": "Ge(SiH₃)₂(OH)–H", "ωB97M-V": 145.1, "PBE0-D3(BJ)": 137.5, "r²SCAN-D4": 121.8, "LC-ωPBE-D3(BJ)": 153.4, "ωB97M-V in C-PCM": 134.5}, {"member": "Ge(GeH₃)₂(OH)–H", "ωB97M-V": 145.5, "PBE0-D3(BJ)": 145.3, "r²SCAN-D4": 135.5, "LC-ωPBE-D3(BJ)": 156.8, "ωB97M-V in C-PCM": 142.4}]}]}